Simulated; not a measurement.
{"interface": "coincidence interface of Rh(111) with Ti(0001)", "series": ["Clean interfaces of Rh(111) with liners and caps", "Clean interfaces of conductors with Ti(0001)"], "method": "Plane-wave PAW r²SCAN in our DFT code, at 0 K, with a smooth cutoff centred on 450 eV. The cell is a superlattice of 148 atoms and 100 Å², with no vacuum. The wire, Rh, has its own lattice, and its partner is strained to fit. The atoms and the period were relaxed with 3×3 k-points in the plane and 0.25 eV of Gaussian smearing. The works are from single points with 4×4 k-points and 0.2 eV, extrapolated to no smearing, each with a search for lower electronic states, magnetic ones included. The superlattice's k-points are staggered along z on purpose, for which our DFT code can warn of an asymmetric mesh. A parted cell has 13 Å of vacuum and a dipole correction, and was shaken and relaxed, with the atoms at the superlattice's second interface held. No reconstruction of a bare face was searched for. r²SCAN+rVV10, PBEsol and RPBE are single points on those structures, scaled to their own volumes of Rh.", "search": "The learned potentials PET-MAD-XS and PET-MAD proposed forms of a slab, in two independent searches. They made 54 relaxations and 96 short anneals, over translations of one crystal and over the number of Rh atoms at the interface. DFT's low forms then had 8 anneals of 20 ps on another learned potential. The orientation and the partner's termination were chosen, and not searched. The interface was kept sharp, so mixing and reaction weren't tried. r²SCAN relaxed 8 of the forms. The lowest (on the finer mesh, where several were close), or a more symmetric one within 0.03 eV of it, was closed into the superlattice, whose second interface is as cut. That was relaxed again when shaken, and with the potential's likeliest vacancies and extra Rh atoms. Nothing there was over 0.05 eV lower.", "known_errors": "On the same structures of nine interfaces with small repeats and no magnetic metal, two of them with compound wires, VASP's r²SCAN (with rVV10 for one), on other k-points, gave works of separation within 0.05 J/m², and within 1.4%, of our DFT code's. In 12 interfaces with elemental wires that were drawn at random, and in five on SiO2, further anneals of twice the length, from another seed, found no form over 0.05 eV lower. No conductor's thickness was tested. A real liner is often amorphous, off its formula, oxidised or mixed with the wire, and a small cell has no widely spaced misfit dislocations.", "lab_check": "This sort missed its lab check, of works of adhesion. Differences between pairs were off by 1.35 J/m², or 143% of their measured size. Ours was the weakest of the one to three interfaces that we calculated for a pair. Those are at 0 K, and their bare faces can be far more reactive than real ones, while most measurements were made hot.", "doubts": ["Some of these results are doubtful; see the notes after them."], "works": {"about": "The work of adhesion parts the two materials, and leaves a perfect face of Rh. It's also the work of separation. The last work parts the wire itself, and leaves its 16 nearest atoms in the cell on the partner, in the nearest minimum.", "work_of_adhesion_J_m2": {"r²SCAN": 5.47, "r²SCAN+rVV10": 6.04, "PBEsol": 5.7, "RPBE": 4.7}, "work_of_parting_within_the_wire_J_m2": {"r²SCAN": 3.25, "r²SCAN+rVV10": 4.0, "PBEsol": 3.63, "RPBE": 2.5}, "weaker_cut_by_the_works_of_separation_and_of_parting": {"within the wire": ["r²SCAN", "r²SCAN+rVV10", "PBEsol", "RPBE"]}}, "r²SCAN": {"surface_cells_of_wire_and_partner": [16, 13], "angle_between_their_shortest_lattice_vectors_deg": 13.9, "wire_strain_percent": 0, "partner_principal_strains_percent": [1.6, 1.6], "wire_thickness_A": 13.2, "partner_thickness_A": 9.0, "wire_atoms_in_a_full_layer": 16, "wire_atoms_added_at_the_interface": 0, "wires_outer_layers": [{"atoms": 16, "spacing_from_the_partners_first_layer_A": 2.08}], "pairs_across_the_interface": {"Rh-Ti": {"shortest_A": 2.28, "within_3.62_A": {"pairs_per_nm2": 54.0, "mean_A": 2.86}}}, "layers": {"the wire's first layer": {"Rh": {"atoms": 16, "range_of_heights_A": 0.15}}, "the partner's first layer": {"Ti": {"atoms": 13, "range_of_heights_A": 0.08}}, "the wire's middle": {"Rh": {"atoms": 32}}, "the partner's middle": {"Ti": {"atoms": 26}}}, "work_functions_of_the_bare_faces_eV": {"wire": 5.14, "partner, as strained": 3.99}, "sum_of_the_sizes_of_the_atoms_moments_muB": {"joined": 0.0, "parted between the materials": 33.6, "parted within the wire": 11.4}, "with_more_or_fewer_of_the_wires_atoms": {"about": "These are on the relaxations' mesh, with atoms taken from or given to bulk Rh. The search's slabs have only about 8 Å of the wire, with a free face, and could slide and rebuild. The defects began in the wire's first two layers, and were relaxed with the period and the second interface held, so the two can differ.", "lowest_formation_energy_found_in_the_superlattice_eV": {"vacancy": 1.39}, "lowest_slab_found_by_atoms_added_eV": {"-3": 2.24, "-2": 1.23, "-1": 0.04, "0": 0.0}}}, "structure": {"about": "The superlattice's repeat, relaxed in r²SCAN, in Å. The interface is at z = 11.07, with the wire below it, and x is the wire's [-101].", "cell": [[10.749, 0.0, 0.0], [-5.375, 9.309, 0.0], [-5.375, 3.103, 22.149]], "atoms": ["Rh 8.446 3.016 1.190", "Rh 0.426 7.672 1.190", "Rh 3.094 2.980 1.190", "Rh 0.420 3.003 1.191", "Rh -0.946 5.320 1.191", "Rh 1.743 5.344 1.191", "Rh 4.456 0.664 1.192", "Rh 7.125 0.700 1.192", "Rh 5.759 2.994 1.192", "Rh 7.086 5.320 1.218", "Rh 1.778 0.650 1.218", "Rh 3.102 7.697 1.218", "Rh 9.817 0.716 1.221", "Rh -2.251 7.634 1.221", "Rh 4.400 5.317 1.221", "Rh 5.780 7.659 1.257", "Rh 0.415 9.211 3.386", "Rh 4.432 2.221 3.386", "Rh 7.119 2.236 3.386", "Rh -0.937 2.245 3.389", "Rh -0.924 6.874 3.389", "Rh 3.078 4.549 3.389", "Rh -2.286 4.555 3.391", "Rh 1.752 2.226 3.391", "Rh 0.406 4.556 3.391", "Rh 1.751 6.887 3.391", "Rh -2.267 9.200 3.393", "Rh 3.095 9.228 3.393", "Rh 5.764 4.549 3.393", "Rh -3.622 6.874 3.401", "Rh -4.963 9.218 3.401", "Rh 4.427 6.884 3.401", "Rh -3.616 8.433 5.566", "Rh 5.774 6.100 5.566", "Rh 4.433 8.444 5.566", "Rh -2.283 6.090 5.574", "Rh 0.421 1.460 5.574", "Rh 3.079 6.118 5.574", "Rh -0.939 8.431 5.576", "Rh 5.780 1.453 5.576", "Rh 4.434 3.783 5.576", "Rh 8.471 1.453 5.576", "Rh 3.107 1.460 5.578", "Rh 1.736 8.444 5.578", "Rh 7.123 3.764 5.578", "Rh -0.933 3.772 5.581", "Rh 0.397 6.107 5.581", "Rh 1.754 3.788 5.581", "Rh -4.969 7.659 7.711", "Rh -3.589 10.000 7.746", "Rh 3.062 7.684 7.746", "Rh -3.631 5.293 7.746", "Rh -2.291 7.621 7.749", "Rh 4.408 5.359 7.749", "Rh -6.275 9.997 7.749", "Rh -0.939 5.308 7.774", "Rh 0.426 3.015 7.774", "Rh 1.730 5.344 7.774", "Rh -0.932 9.973 7.776", "Rh 1.757 9.998 7.776", "Rh 5.766 3.006 7.776", "Rh 0.385 7.646 7.777", "Rh 3.092 3.029 7.777", "Rh -2.260 2.993 7.777", "Rh 4.408 6.986 9.939", "Rh -3.700 6.807 9.939", "Rh -4.866 9.184 9.939", "Rh -2.222 9.131 10.025", "Rh 5.681 4.544 10.025", "Rh 3.132 9.302 10.025", "Rh -1.014 6.812 10.060", "Rh 3.069 4.658 10.060", "Rh -0.838 2.198 10.060", "Rh 1.844 2.229 10.064", "Rh 1.701 6.965 10.064", "Rh -2.328 4.473 10.064", "Rh 0.420 9.243 10.068", "Rh 4.458 2.200 10.068", "Rh 7.088 2.225 10.068", "Rh 0.406 4.556 10.089", "Ti -2.142 2.218 12.092", "Ti 3.704 3.519 12.092", "Ti -0.345 7.931 12.092", "Ti 4.596 6.316 12.106", "Ti -5.539 9.356 12.106", "Ti -3.214 7.304 12.106", "Ti -4.039 4.362 12.114", "Ti -2.579 10.113 12.114", "Ti 2.460 8.502 12.114", "Ti 1.675 5.666 12.123", "Ti 0.732 2.901 12.123", "Ti -1.191 5.100 12.123", "Ti 0.406 10.762 12.176", "Ti -4.969 7.659 14.350", "Ti 2.917 6.936 14.377", "Ti -4.163 10.500 14.377", "Ti -2.912 5.540 14.377", "Ti 2.066 4.048 14.381", "Ti 0.015 6.248 14.381", "Ti -0.865 3.372 14.381", "Ti -7.075 9.845 14.408", "Ti 4.940 4.742 14.408", "Ti -2.023 8.389 14.408", "Ti -3.737 2.673 14.428", "Ti 0.846 9.085 14.428", "Ti -1.267 11.219 14.428", "Ti -6.200 6.438 16.688", "Ti -5.410 9.336 16.688", "Ti -3.296 7.203 16.688", "Ti -4.128 4.370 16.708", "Ti -2.541 10.032 16.708", "Ti 2.511 8.575 16.708", "Ti 1.676 5.741 16.734", "Ti 0.796 2.863 16.734", "Ti -1.256 5.064 16.734", "Ti -7.481 11.485 16.739", "Ti 3.722 3.570 16.739", "Ti -0.399 7.921 16.739", "Ti 0.406 10.762 16.766", "Ti -4.969 7.659 18.939", "Ti 2.001 4.011 18.991", "Ti 0.080 6.210 18.991", "Ti -0.864 3.446 18.991", "Ti -7.024 9.920 19.002", "Ti 4.849 4.749 19.002", "Ti -1.983 8.308 19.002", "Ti -3.785 2.795 19.011", "Ti 0.976 9.065 19.011", "Ti -1.349 11.116 19.011", "Ti 2.954 6.893 19.023", "Ti -4.219 10.489 19.023", "Ti -2.893 5.594 19.023", "Rh 0.406 4.556 21.026", "Rh -6.277 6.887 21.047", "Rh -3.647 6.912 21.047", "Rh -4.983 9.177 21.047", "Rh 3.139 4.638 21.051", "Rh -6.264 11.456 21.051", "Rh -1.033 6.882 21.051", "Rh 1.650 6.914 21.055", "Rh -2.258 4.454 21.055", "Rh -3.549 11.609 21.055", "Rh -4.870 4.568 21.092", "Rh -7.695 9.118 21.092", "Rh -2.342 9.290 21.092", "Rh -0.864 11.614 21.178", "Rh 0.303 9.237 21.178", "Rh -8.971 11.435 21.178"]}, "notes_on_the_results": {"doubts": ["For the parted cell our DFT code warned of lost_moment (in PBEsol) and unconfirmed_state (in PBEsol and RPBE)."]}, "run_times": ["search for the interface's forms with the learned potentials PET-MAD-XS and PET-MAD, 2 runs (116 atoms): 601 to 1,276 s each on 16 vCPUs (AMD EPYC, Intel Xeon).", "r²SCAN relaxation of a bulk crystal, in our DFT code, 2 runs (2 to 4 atoms): 9 s each on 8 vCPUs (AMD EPYC).", "r²SCAN relaxation, in our DFT code, 6 runs (113 to 116 atoms): 132 to 507 s each on 16 vCPUs (AMD EPYC).", "anneals by molecular dynamics, and relaxations with a learned potential, and not DFT, 2 runs (115 to 116 atoms): 376 to 396 s each on one shared H100.", "r²SCAN relaxation, in our DFT code, 11 runs (116 to 148 atoms): 13 to 40 s each on one H200.", "r²SCAN single point, in our DFT code, 8 runs (115 to 148 atoms): 9 to 178 s each on one H200.", "search for the second interface's translation with the learned potential PET-MAD (148 atoms): 60 s on 8 vCPUs (AMD EPYC).", "search for vacancies and extra atoms with the learned potential PET-MAD (148 atoms): 128 s on 16 vCPUs (Intel Xeon).", "r²SCAN+rVV10 relaxation of a bulk crystal, in our DFT code (4 atoms): 10 s on 8 vCPUs (AMD EPYC).", "r²SCAN+rVV10 single point, in our DFT code, 3 runs (148 atoms): 51 to 151 s each on one H200.", "PBEsol relaxation of a bulk crystal, in our DFT code (4 atoms): 9 s on 8 vCPUs (AMD EPYC).", "PBEsol single point, in our DFT code, 3 runs (148 atoms): 31 to 95 s each on one H200.", "RPBE relaxation of a bulk crystal, in our DFT code (4 atoms): 9 s on 8 vCPUs (AMD EPYC).", "RPBE single point, in our DFT code, 3 runs (148 atoms): 37 to 107 s each on one H200."]}